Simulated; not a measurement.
{"subject": "Diffusion of the Rh interstitial along the coincidence interface of RhAl(110) with O-terminated α-quartz SiO2(0001)", "series": ["Interstitials diffusing along the coincidence interface of RhAl(110) with O-terminated α-quartz SiO2(0001), in which the moving element changes", "Diffusion of the Rh interstitial along interfaces of RhAl (CsCl type), in which the liner or cap changes"], "method": "Plane-wave PAW r²SCAN, at a cutoff of 540 eV, with no spin–orbit coupling, zero-point energy, tunnelling or entropy. The periodic cell has 224 sites and one defect, 8.4 Å from its images. Its size is fixed, as are the atoms at its second interface, 12.4 Å away through the RhAl and 11.0 Å on the other side. The perfect crystal's cell has 128 sites, and meshes that are about as dense. The perfect crystal's lowest form was also relaxed in r²SCAN in a cell of 432 sites. That changes its lowest energy by -0.29 eV in r²SCAN, and the segregation energies count from there. PBEsol and RPBE take r²SCAN's change. The perfect crystal's barriers are still the smaller cell's. A learned potential proposed the defect's forms and the hops between them, some of several atoms at once, from 4.5 Å into the RhAl, where heights are negative, to 1.0 Å beyond the interface. An optimiser of ours then relaxed on r²SCAN's forces the forms that might be lowest, and the forms and saddles of the lowest routes, aiming at 0.03 eV/Å, on 3 k-points and with a Gaussian smearing of 0.25 eV. Those runs had no spin. For some lesser hop it found only a path that stays under the route's top, and no saddle. Hops in which atoms pass from site to site in a ring round the cell, or that take an antisite about half its width from the rest of the defect, were left out. Each relaxed hop was traced from end to end, in steps that move no atom by more than about 1 Å, so a short one may have no points but its ends and its top. No frequencies were calculated. Each energy is a single point on 21 k-points, with a search for lower electronic states, extrapolated from a smearing of 0.15 eV. There the program solves a few k-points and interpolates to the rest, and the search's trials take a coarser mesh. The other methods are such single points on r²SCAN's deciding structures, on 21 k-points, scaled to their own volume of RhAl: PBEsol (510 eV, lengths × 0.9977) and RPBE (510 eV, lengths × 1.0142). Lengths, charges and moments are r²SCAN's. A route is a chain of hops that carries the defect on without end, at least partly along the named direction, and its migration barrier is its highest point over that defect's lowest form. Forms with Rh on the other element's site, beside an extra atom of that, were sought too, and a barrier counts from one if it's lowest. Hops to them weren't sought systematically, though any that turned up count, and that atom wasn't followed away. The clean interface has the crystal's composition, and a strongly bound defect may mean that a real one doesn't. Each migration barrier counts from the lowest state in its own cell, so where the interface binds the mover it can have a higher one than the crystal and still carry more.", "known_errors": "In random cases without a gap, a second search, twice as hard and on another potential, changed the easiest direction's value by 0.03 eV on average (2% of the mean value), and by over 0.1 eV in 4 of 32, and the other direction's by 0.02 eV on average (1% of the mean value), and by over 0.1 eV in 3 of 32. In tests, mostly of metals' grain boundaries, a new search in a cell of about twice the area changed the easiest direction's value by 0.15 eV on average (8% of the mean value), and by over 0.1 eV in 7 of 12, and the other direction's by 0.13 eV on average (6% of the mean value), and by over 0.1 eV in 3 of 11. One ordered boundary or interface at 0 K isn't a real one, which is more disordered and has many routes. ", "lab_check": "This sort missed its lab check, of activation energies along wires' interfaces. Differences between liners or caps were off by 0.39 eV, or 128% of their measured size. Real liners and caps are often amorphous, and ours are crystals.", "clean_interface": {"method": "r²SCAN", "surface_cells_of_wire_and_partner": [10, 6], "angle_between_their_shortest_lattice_vectors_deg": 0.0, "wire_strain_percent": 0, "partner_principal_strains_percent": [0.9, -1.1], "wire_thickness_A": 12.4, "partner_thickness_A": 11.0, "wire_atoms_in_a_full_layer": 20, "wire_atoms_added_at_the_interface": 2, "wires_outer_layers": [{"atoms": 2, "spacing_from_the_partners_first_layer_A": 0.04}, {"atoms": 20, "spacing_from_the_partners_first_layer_A": 2.06}], "pairs_across_the_interface": {"Al-O": {"shortest_A": 1.72, "within_2.24_A": {"pairs_per_nm2": 12.8, "mean_A": 1.83}}, "Al-Si": {"shortest_A": 2.69, "within_2.78_A": {"pairs_per_nm2": 0.8, "mean_A": 2.69}}, "Rh-O": {"shortest_A": 2.26, "within_2.5_A": {"pairs_per_nm2": 2.4, "mean_A": 2.31}}, "Rh-Si": {"shortest_A": 3.27}}, "work_of_parting_one_layer_within_the_wire_J_m2": 3.95, "partner": "Every layer of it has distorted, by 0.22 to 1.19 Å.", "found_by": "learned potentials' searches over translations and the number of the wire's formula units, with the lowest forms relaxed in r²SCAN. The orientation and termination were chosen, and the interface was kept sharp.", "antisites": "The clean interface already has Rh on a site of the crystal's Al (1.0 Å from the plane). Sites here are named by their atoms in the clean cell. So a guest or vacancy in such an atom's place is really on the other sublattice, and its binding includes that antisite's removal, while the other element in its place restores the crystal's order."}, "doubts": ["Some of these results are doubtful; see the notes after them."], "in_the_perfect_crystal": [{"defect": "the Rh interstitial", "searched": {"PET-MAD": {"starts": 55, "forms": 1, "paths": 80}, "r²SCAN": {"forms": 1, "paths": 2, "further_tops_looked_at": 3}}, "forms": [{"form": "A", "atoms_between_sites": ["Rh", "Rh"], "Rh_atom_farthest_off_a_site": {"neighbours_A": {"Al": [2.21, 2.21], "Rh": [2.22]}, "next_atom_beyond_those_A": 2.51, "Voronoi_volume_A3": 12.0, "from_the_nearest_Rh_site_A": 1.11, "Bader_charge_e": -1.7}, "host_atoms_well_off_their_sites": 2, "over_the_lowest_form_eV": {"r²SCAN": 0.0}}], "main_hops": [{"hop": 1, "between_forms": ["A", "A"], "atoms_that_move_A": [["Rh", 1.4], ["Rh", 0.96], ["Rh", 0.96]], "Rh_at_the_top": {"neighbours_A": {"Al": [2.16, 2.16, 2.7, 2.71], "Rh": [2.28, 2.29, 2.74, 2.74]}, "next_atom_beyond_those_A": 3.35, "Voronoi_volume_A3": 12.3, "Bader_charge_e": -1.46}}], "lowest_route_in_any_direction": {"hops_in_a_repeat": 2, "repeat_A": 4.21, "highest_hop": 1}}], "at_the_interface": [{"defect": "the Rh interstitial", "searched": {"PET-MAD": {"starts": 396, "forms": 37, "paths": 338}, "r²SCAN": {"forms": 21, "paths": 23, "further_tops_looked_at": 22}}, "forms": [{"form": "A", "atoms_between_sites": ["O", "Rh", "Si"], "Rh_atom_farthest_off_a_site": {"height_A": 0.88, "neighbours_A": {"O": [2.07, 2.1]}, "next_atom_beyond_those_A": 2.41, "Voronoi_volume_A3": 15.7, "from_the_nearest_Rh_site_A": 2.6, "Bader_charge_e": 0.37, "moment_muB": 0.0}, "host_atoms_well_off_their_sites": 3, "over_the_lowest_form_eV": {"r²SCAN": 0.0}}, {"form": "B", "atoms_between_sites": ["O", "Rh", "Si"], "Rh_atom_farthest_off_a_site": {"height_A": 0.64, "neighbours_A": {"O": [1.99, 2.01]}, "next_atom_beyond_those_A": 2.38, "Voronoi_volume_A3": 15.3, "from_the_nearest_Rh_site_A": 2.76, "Bader_charge_e": 0.03}, "host_atoms_well_off_their_sites": 2, "over_the_lowest_form_eV": {"r²SCAN": 0.72}}, {"form": "C", "atoms_between_sites": ["Rh"], "Rh_atom_farthest_off_a_site": {"height_A": 0.64, "neighbours_A": {"O": [2.04, 2.06]}, "next_atom_beyond_those_A": 2.41, "Voronoi_volume_A3": 14.3, "from_the_nearest_Rh_site_A": 2.7, "Bader_charge_e": -0.02}, "host_atoms_well_off_their_sites": 1, "over_the_lowest_form_eV": {"r²SCAN": 0.91}}, {"form": "D", "atoms_between_sites": ["Rh"], "Rh_atom_farthest_off_a_site": {"height_A": 0.95, "neighbours_A": {"O": [2.08, 2.17]}, "next_atom_beyond_those_A": 2.43, "Voronoi_volume_A3": 14.7, "from_the_nearest_Rh_site_A": 2.41, "Bader_charge_e": 0.4}, "host_atoms_well_off_their_sites": 1, "over_the_lowest_form_eV": {"r²SCAN": 0.98}}, {"form": "E", "atoms_between_sites": ["O", "O", "Rh"], "Rh_atom_farthest_off_a_site": {"height_A": 0.7, "neighbours_A": {"O": [2.11, 2.38], "Rh": [2.34, 2.61, 2.64], "Al": [2.78]}, "next_atom_beyond_those_A": 2.86, "Voronoi_volume_A3": 15.6, "from_the_nearest_Rh_site_A": 2.22, "Bader_charge_e": 0.18}, "host_atoms_well_off_their_sites": 1, "over_the_lowest_form_eV": {"r²SCAN": 1.11}}, {"form": "F", "atoms_between_sites": ["Rh"], "Rh_atom_farthest_off_a_site": {"height_A": 0.65, "neighbours_A": {"O": [2.01, 2.03]}, "next_atom_beyond_those_A": 2.39, "Voronoi_volume_A3": 15.2, "from_the_nearest_Rh_site_A": 2.81, "Bader_charge_e": -0.05}, "host_atoms_well_off_their_sites": 1, "over_the_lowest_form_eV": {"r²SCAN": 1.22}}, {"form": "G", "atoms_between_sites": ["Rh", "Si"], "Rh_atom_farthest_off_a_site": {"height_A": 1.2, "neighbours_A": {"O": [2.06, 2.08, 2.17]}, "next_atom_beyond_those_A": 2.52, "Voronoi_volume_A3": 14.9, "from_the_nearest_Rh_site_A": 2.6, "Bader_charge_e": 0.75, "moment_muB": 0.0}, "host_atoms_well_off_their_sites": 2, "over_the_lowest_form_eV": {"r²SCAN": 1.34}}, {"form": "H", "atoms_between_sites": ["O", "Rh"], "Rh_atom_farthest_off_a_site": {"height_A": 0.82, "neighbours_A": {"O": [2.02, 2.03]}, "next_atom_beyond_those_A": 2.59, "Voronoi_volume_A3": 15.0, "from_the_nearest_Rh_site_A": 2.62, "Bader_charge_e": 0.36}, "host_atoms_well_off_their_sites": 1, "over_the_lowest_form_eV": {"r²SCAN": 1.41}}, {"form": "I", "atoms_between_sites": ["Rh"], "Rh_atom_farthest_off_a_site": {"height_A": 0.71, "neighbours_A": {"O": [2.04, 2.08]}, "next_atom_beyond_those_A": 2.38, "Voronoi_volume_A3": 14.5, "from_the_nearest_Rh_site_A": 2.72, "Bader_charge_e": -0.04}, "host_atoms_well_off_their_sites": 1, "over_the_lowest_form_eV": {"r²SCAN": 1.48}}, {"form": "J", "atoms_between_sites": ["O", "Rh"], "Rh_atom_farthest_off_a_site": {"height_A": 0.65, "neighbours_A": {"O": [2.0, 2.22], "Rh": [2.43], "Al": [2.44], "Si": [2.51]}, "next_atom_beyond_those_A": 2.72, "Voronoi_volume_A3": 12.9, "from_the_nearest_Rh_site_A": 2.17, "Bader_charge_e": -0.26}, "host_atoms_well_off_their_sites": 2, "over_the_lowest_form_eV": {"r²SCAN": 1.81}}, {"form": "K", "atoms_between_sites": ["Rh"], "Rh_atom_farthest_off_a_site": {"height_A": 0.73, "neighbours_A": {"O": [2.11, 2.14, 2.27], "Rh": [2.38]}, "next_atom_beyond_those_A": 2.64, "Voronoi_volume_A3": 13.8, "from_the_nearest_Rh_site_A": 2.08, "Bader_charge_e": 0.23}, "host_atoms_well_off_their_sites": 1, "over_the_lowest_form_eV": {"r²SCAN": 1.92}}, {"form": "L", "atoms_between_sites": ["Rh"], "Rh_atom_farthest_off_a_site": {"height_A": 0.87, "neighbours_A": {"O": [2.1, 2.11]}, "next_atom_beyond_those_A": 2.36, "Voronoi_volume_A3": 14.4, "from_the_nearest_Rh_site_A": 2.55, "Bader_charge_e": 0.11, "moment_muB": 0.38}, "host_atoms_well_off_their_sites": 1, "over_the_lowest_form_eV": {"r²SCAN": 1.98}}, {"form": "M", "atoms_between_sites": ["O", "O", "Rh"], "Rh_atom_farthest_off_a_site": {"height_A": 0.67, "neighbours_A": {"O": [2.04, 2.12, 2.15, 2.25]}, "next_atom_beyond_those_A": 2.5, "Voronoi_volume_A3": 11.5, "from_the_nearest_Rh_site_A": 2.29, "Bader_charge_e": 0.47}, "host_atoms_well_off_their_sites": 2, "over_the_lowest_form_eV": {"r²SCAN": 2.04}}, {"form": "N", "atoms_between_sites": ["O", "Rh", "Si"], "Rh_atom_farthest_off_a_site": {"height_A": 1.11, "neighbours_A": {"O": [1.99, 2.11, 2.13, 2.18]}, "next_atom_beyond_those_A": 2.59, "Voronoi_volume_A3": 13.2, "from_the_nearest_Rh_site_A": 2.51, "Bader_charge_e": 0.71, "moment_muB": -0.0}, "host_atoms_well_off_their_sites": 3, "over_the_lowest_form_eV": {"r²SCAN": 2.06}}, {"form": "O", "atoms_between_sites": ["Rh"], "Rh_atom_farthest_off_a_site": {"height_A": 0.61, "neighbours_A": {"O": [2.27, 2.49, 2.66], "Al": [2.4, 2.82], "Rh": [2.44, 2.54], "Si": [2.7]}, "next_atom_beyond_those_A": 3.02, "Voronoi_volume_A3": 14.8, "from_the_nearest_Rh_site_A": 2.24, "Bader_charge_e": -0.26, "moment_muB": 0.98}, "host_atoms_well_off_their_sites": 1, "over_the_lowest_form_eV": {"r²SCAN": 2.08}}, {"form": "P", "atoms_between_sites": ["Al", "O", "O", "Rh"], "Rh_atom_farthest_off_a_site": {"height_A": 0.52, "neighbours_A": {"O": [2.09, 2.13], "Al": [2.21]}, "next_atom_beyond_those_A": 2.59, "Voronoi_volume_A3": 12.8, "from_the_nearest_Rh_site_A": 2.6, "Bader_charge_e": -0.47, "moment_muB": 0.03}, "host_atoms_well_off_their_sites": 3, "over_the_lowest_form_eV": {"r²SCAN": 2.13}}, {"form": "Q", "atoms_between_sites": ["O", "Rh"], "Rh_atom_farthest_off_a_site": {"height_A": 0.52, "neighbours_A": {"O": [2.0, 2.02]}, "next_atom_beyond_those_A": 2.4, "Voronoi_volume_A3": 12.4, "from_the_nearest_Rh_site_A": 2.35, "Bader_charge_e": -0.22}, "host_atoms_well_off_their_sites": 1, "over_the_lowest_form_eV": {"r²SCAN": 2.52}}, {"form": "R", "atoms_between_sites": ["O", "O", "Rh"], "Rh_atom_farthest_off_a_site": {"height_A": 0.31, "neighbours_A": {"O": [2.17, 2.18, 2.62], "Al": [2.21, 2.41, 2.5, 2.64], "Si": [2.51], "Rh": [2.56, 2.77]}, "next_atom_beyond_those_A": 3.47, "Voronoi_volume_A3": 12.9, "from_the_nearest_Rh_site_A": 2.51, "Bader_charge_e": -0.95}, "host_atoms_well_off_their_sites": 2, "over_the_lowest_form_eV": {"r²SCAN": 2.81}}], "main_hops": [{"hop": 1, "between_forms": ["O", "L"], "atoms_that_move_A": [["Rh", 0.89]], "Rh_at_the_top": {"height_A": 0.61, "neighbours_A": {"O": [2.27, 2.49, 2.66], "Al": [2.4, 2.82], "Rh": [2.44, 2.54], "Si": [2.7]}, "next_atom_beyond_those_A": 3.02, "Voronoi_volume_A3": 14.8, "Bader_charge_e": -0.26, "moment_muB": 0.98}, "top": "Its higher end, as no barrier was found between the two.", "top_over_its_two_ends_eV": {"r²SCAN": [0.0, 0.11]}, "top_over_the_lowest_form_eV": {"r²SCAN": 2.08}}, {"hop": 2, "between_forms": ["N", "O"], "atoms_that_move_A": [["Rh", 4.5], ["Si", 1.09], ["O", 0.98]], "Rh_at_the_top": {"height_A": 0.6, "neighbours_A": {"O": [2.27, 2.45, 2.69], "Al": [2.4, 2.82], "Rh": [2.43, 2.54], "Si": [2.7]}, "next_atom_beyond_those_A": 3.02, "Voronoi_volume_A3": 14.8, "Bader_charge_e": -0.25, "moment_muB": 0.97}, "top_over_its_two_ends_eV": {"r²SCAN": [0.23, 0.2]}, "top_over_the_lowest_form_eV": {"r²SCAN": 2.29}}, {"hop": 3, "between_forms": ["G", "C"], "atoms_that_move_A": [["Rh", 4.28], ["Si", 1.04]], "Rh_at_the_top": {"height_A": 0.61, "neighbours_A": {"O": [2.07, 2.41, 2.44], "Al": [2.36], "Rh": [2.53, 2.6], "Si": [2.66]}, "next_atom_beyond_those_A": 2.97, "Voronoi_volume_A3": 15.5, "Bader_charge_e": 0.02, "moment_muB": 0.84}, "top_over_its_two_ends_eV": {"r²SCAN": [0.96, 1.4]}, "top_over_the_lowest_form_eV": {"r²SCAN": 2.3}}, {"hop": 4, "between_forms": ["L", "K"], "atoms_that_move_A": [["Rh", 1.97]], "Rh_at_the_top": {"height_A": 0.57, "neighbours_A": {"O": [2.21, 2.38], "Rh": [2.33], "Al": [2.41]}, "next_atom_beyond_those_A": 2.82, "Voronoi_volume_A3": 15.0, "Bader_charge_e": -0.16, "moment_muB": 0.89}, "top_over_its_two_ends_eV": {"r²SCAN": [0.37, 0.43]}, "top_over_the_lowest_form_eV": {"r²SCAN": 2.35}}, {"hop": 5, "between_forms": ["M", "N"], "atoms_that_move_A": [["Rh", 2.03]], "Rh_at_the_top": {"height_A": 0.42, "neighbours_A": {"O": [2.04, 2.2], "Rh": [2.32], "Al": [2.51]}, "next_atom_beyond_those_A": 2.7, "Voronoi_volume_A3": 12.8, "Bader_charge_e": 0.12, "moment_muB": 0.45}, "top_over_its_two_ends_eV": {"r²SCAN": [1.06, 1.03]}, "top_over_the_lowest_form_eV": {"r²SCAN": 3.09}}, {"hop": 6, "between_forms": ["P", "R"], "atoms_that_move_A": [["Rh", 1.65], ["O", 0.98], ["O", 0.9], ["O", 0.87]], "Rh_at_the_top": {"height_A": 0.36, "neighbours_A": {"Al": [2.28, 2.33, 2.48, 2.48], "O": [2.33, 2.38, 2.53], "Rh": [2.66, 2.71], "Si": [2.72]}, "next_atom_beyond_those_A": 3.09, "Voronoi_volume_A3": 12.6, "Bader_charge_e": -1.08}, "top_over_its_two_ends_eV": {"r²SCAN": [1.14, 0.46]}, "top_over_the_lowest_form_eV": {"r²SCAN": 3.27}}, {"hop": 7, "between_forms": ["J", "Q"], "atoms_that_move_A": [["Rh", 2.59]], "Rh_at_the_top": {"neighbours_A": {"O": [1.96, 2.1], "Rh": [2.33], "Al": [2.52, 2.54], "Si": [2.6]}, "next_atom_beyond_those_A": 2.96, "Voronoi_volume_A3": 13.9, "Bader_charge_e": -0.28}, "top_over_its_two_ends_eV": {"r²SCAN": [1.55, 0.84]}, "top_over_the_lowest_form_eV": {"r²SCAN": 3.36}}, {"hop": 8, "between_forms": ["I", "R"], "atoms_that_move_A": [["Rh", 2.75], ["O", 1.04], ["O", 1.03]], "Rh_at_the_top": {"height_A": 0.38, "neighbours_A": {"O": [2.12, 2.29], "Al": [2.18]}, "next_atom_beyond_those_A": 2.54, "Voronoi_volume_A3": 16.0, "Bader_charge_e": -0.56}, "top_over_its_two_ends_eV": {"r²SCAN": [2.05, 0.71]}, "top_over_the_lowest_form_eV": {"r²SCAN": 3.53}}], "lowest_route_along_[001]": {"hops_in_a_repeat": 9, "repeat_A": {"[001]": 14.89, "[1-10]": 0.0}, "highest_hop": 8, "migration_barrier_eV": {"r²SCAN": 3.53, "PBEsol": 3.37, "RPBE": 3.13}}, "lowest_route_along_[1-10]": {"hops_in_a_repeat": 9, "repeat_A": {"[001]": 0.0, "[1-10]": 8.42}, "highest_hop": 4, "migration_barrier_eV": {"r²SCAN": 2.35, "PBEsol": 2.37, "RPBE": 2.19}}}], "result": {"along [001]": {"migration_barrier_eV": {"r²SCAN": 3.53, "PBEsol": 3.37, "RPBE": 3.13}}, "along [1-10]": {"migration_barrier_eV": {"r²SCAN": 2.35, "PBEsol": 2.37, "RPBE": 2.19}}, "segregation_energy_eV_negative_if_bound": {"r²SCAN": -6.32, "PBEsol": -5.99, "RPBE": -5.21}, "easiest_top_over_the_lowest_state_in_the_perfect_crystal_eV": {"r²SCAN": -3.97, "PBEsol": -3.62, "RPBE": -3.02}, "easiest_direction_less_the_perfect_crystal_eV": {"r²SCAN": 1.8, "PBEsol": 1.84, "RPBE": 1.71}, "with_the_segregation_energy_counted": {"about": "That difference plus the segregation energy is the change in the activation energy of the flux that this defect carries, while it's dilute and in equilibrium with the perfect crystal. A strongly bound one soon fills its sites, and then gains less. Another defect may carry more.", "easiest_direction_less_the_perfect_crystal_eV": {"r²SCAN": -4.51, "PBEsol": -4.15, "RPBE": -3.5}, "agreement": "The methods agree on the sign. In r²SCAN, PBEsol and RPBE that flux has a lower activation energy along the interface. They span 1.01 eV, or 22% of the largest."}, "log10_rates": {"about": "The common logarithm of (kT/h) exp(−E/kT), per second, with that migration barrier as E. The prefactor is assumed, and entropies and correlation are left out, so it may be off by a few powers of ten. It's for a defect that is already there.", "at_100_C": {"easiest direction": {"r²SCAN": -18.8, "PBEsol": -19.1, "RPBE": -16.7, "spread": 2.4}, "perfect crystal": {"r²SCAN": 5.5, "PBEsol": 5.6, "RPBE": 6.4, "spread": 0.9}}, "at_400_C": {"easiest direction": {"r²SCAN": -4.4, "PBEsol": -4.6, "RPBE": -3.2, "spread": 1.4}, "perfect crystal": {"r²SCAN": 9.0, "PBEsol": 9.1, "RPBE": 9.6, "spread": 0.6}}}}, "structures": {"of": "the Rh interstitial, at the interface, relaxed in r²SCAN", "cell_A": [[0.0, 8.4245, 0.0], [-14.8926, 0.0, 0.0], [0.5693, 0.2004, 23.4122]], "interface_at_z_A": 11.71, "symbols": "Al Al Al Al Al Al Al Al Al Al Si Si Si Si Si Si O O O O O O O O O O O O Rh Rh Rh Rh Rh Rh Rh Rh Rh Rh Al Al Al Al Al Al Al Al Al Al Al Al Al Al Al Al Al Al Al Al Al Al Al Al Al Al Al Al Al Al Al Al Al Al Al Al Al Al Al Al Al Al Al Al Al Al Al Al Al Al O O O O O O O O O O O O Si Si Si Si Si Si O O O O O O O O O O O O Si Si Si Si Si Si O O O O O O O O O O O O Si Si Si Si Si Si O O O O O O O O O O O O Si Si Si Si Si Si O O O O O O O O O O O O Al Rh Rh Rh Rh Rh Rh Rh Rh Rh Rh Rh Rh Rh Rh Rh Rh Rh Rh Rh Rh Rh Rh Rh Rh Rh Rh Rh Rh Rh Rh Rh Rh Rh Rh Rh Rh Rh Rh Rh Rh Rh Rh Rh Rh Rh Rh Rh Rh Rh Rh Rh Rh", "lowest_form_A": [[4.72, -5.04, 0.03], [5.04, -0.74, 22.9], [8.15, -4.8, 23.32], [8.23, -0.65, 23.36], [11.28, -4.9, 23.24], [10.59, -0.75, 0.02], [14.21, -4.83, 23.27], [14.55, -0.77, 22.61], [2.4, -5.01, 22.83], [1.74, -0.86, 0.12], [14.71, -5.63, 20.79], [9.77, -5.46, 20.76], [4.69, -5.9, 20.79], [12.27, -1.31, 20.73], [7.25, -1.42, 20.7], [2.27, -1.64, 20.82], [13.47, -5.75, 21.83], [8.57, -5.67, 21.83], [3.28, -5.98, 21.59], [11.27, -1.56, 21.98], [5.92, -1.59, 21.62], [0.87, -1.76, 21.62], [10.96, -4.73, 21.54], [5.82, -5.61, 21.92], [0.83, -4.96, 21.92], [8.46, -0.96, 21.65], [3.32, -1.21, 22.04], [13.46, -0.4, 21.31], [3.17, -7.26, 0.22], [3.1, -3.17, 0.22], [6.03, -7.34, 0.19], [6.08, -2.98, 0.19], [9.06, -7.19, 0.19], [9.14, -3.03, 0.22], [12.22, -7.29, 0.12], [12.11, -3.0, 0.2], [0.2, -7.35, 0.22], [0.26, -3.02, 0.2], [4.66, -2.95, 2.16], [4.66, -7.18, 2.17], [7.64, -2.94, 2.12], [7.62, -7.17, 2.13], [10.64, -2.96, 2.15], [10.64, -7.16, 2.08], [13.6, -2.96, 2.12], [13.61, -7.19, 2.14], [1.69, -2.98, 2.19], [1.69, -7.17, 2.17], [4.68, -0.85, 4.24], [4.66, -5.06, 4.21], [7.64, -0.84, 4.2], [7.66, -5.05, 4.21], [10.64, -0.84, 4.2], [10.63, -5.07, 4.18], [13.6, -0.86, 4.22], [13.62, -5.07, 4.18], [1.69, -0.85, 4.21], [1.68, -5.07, 4.22], [4.68, -7.16, 6.38], [4.67, -2.94, 6.37], [7.66, -7.16, 6.35], [7.66, -2.94, 6.35], [10.62, -7.16, 6.35], [10.64, -2.96, 6.35], [13.61, -7.17, 6.36], [13.6, -2.96, 6.37], [1.7, -7.17, 6.38], [1.69, -2.95, 6.39], [4.66, -5.05, 8.44], [4.66, -0.83, 8.43], [7.66, -5.06, 8.37], [7.66, -0.83, 8.44], [10.66, -5.06, 8.44], [10.58, -0.85, 8.38], [13.58, -5.08, 8.42], [13.66, -0.83, 8.45], [1.69, -5.05, 8.44], [1.69, -0.85, 8.48], [4.77, -2.99, 10.74], [4.69, -7.09, 10.69], [7.65, -2.94, 10.57], [7.7, -7.14, 10.87], [10.6, -2.94, 10.82], [10.78, -7.22, 10.74], [13.58, -3.0, 10.76], [13.13, -0.92, 12.53], [1.7, -2.98, 10.74], [1.62, -7.18, 10.74], [12.16, -5.0, 13.15], [7.69, -2.89, 12.36], [2.29, -3.94, 12.16], [9.36, -0.86, 13.21], [5.14, -8.07, 12.14], [14.72, -0.47, 13.02], [10.63, -7.06, 12.58], [7.43, -7.03, 12.72], [1.48, -6.91, 12.47], [10.26, -3.17, 12.72], [4.46, -2.61, 12.44], [13.43, -2.74, 12.63], [10.43, -8.19, 13.71], [6.13, -7.79, 13.39], [0.92, -7.86, 13.62], [8.91, -2.45, 13.33], [3.42, -3.52, 13.27], [13.1, -3.87, 13.77], [14.47, -4.51, 14.35], [9.41, -5.14, 14.15], [4.25, -4.75, 13.92], [11.9, -0.61, 14.01], [6.71, -0.69, 14.09], [2.15, -0.26, 14.28], [10.06, -7.48, 15.09], [5.34, -7.0, 14.54], [15.06, -7.06, 14.81], [8.24, -2.67, 14.8], [2.65, -2.82, 14.51], [12.41, -3.02, 14.99], [14.61, -5.67, 15.47], [9.52, -5.98, 15.5], [4.6, -5.72, 15.16], [12.06, -1.54, 15.47], [7.17, -1.56, 15.37], [2.23, -1.5, 15.3], [13.16, -5.87, 16.16], [8.06, -6.1, 16.13], [3.23, -6.09, 15.94], [10.62, -1.48, 16.13], [5.82, -2.08, 16.08], [0.79, -1.7, 16.01], [10.59, -5.33, 16.52], [5.62, -5.08, 16.25], [0.81, -5.23, 16.58], [8.04, -0.76, 16.46], [3.32, -1.22, 16.45], [13.21, -0.9, 16.37], [12.03, -5.47, 17.24], [6.97, -5.4, 17.09], [2.28, -5.57, 17.14], [9.45, -1.04, 17.2], [4.76, -1.44, 17.13], [14.62, -1.24, 17.12], [12.4, -4.07, 17.95], [7.52, -4.0, 17.65], [2.86, -4.22, 17.79], [9.83, -8.07, 17.89], [5.25, 0.01, 17.62], [15.11, 0.07, 17.94], [11.99, -6.64, 18.36], [6.73, -6.4, 18.34], [2.22, -6.71, 18.29], [9.36, -2.25, 18.25], [4.64, -2.41, 18.41], [14.43, -2.44, 18.16], [10.91, -7.64, 19.02], [6.02, -7.74, 18.87], [1.25, -7.75, 19.03], [8.45, -3.44, 18.85], [3.73, -3.6, 19.0], [13.5, -3.48, 18.98], [14.45, -4.66, 19.54], [9.36, -4.64, 19.42], [4.66, -4.71, 19.69], [11.62, -0.58, 19.45], [7.06, -0.36, 19.5], [2.16, -0.49, 19.69], [10.2, -6.95, 20.27], [4.97, -7.3, 20.04], [15.33, -7.0, 20.21], [7.54, -2.87, 20.04], [2.73, -3.02, 20.14], [12.8, -2.75, 20.22], [10.44, -5.1, 12.73], [3.18, -5.08, 2.18], [3.21, -0.86, 2.18], [6.17, -5.06, 2.15], [6.16, -0.85, 2.18], [9.14, -5.06, 2.15], [9.14, -0.83, 2.15], [12.13, -5.09, 2.11], [12.11, -0.83, 2.16], [0.2, -5.06, 2.13], [0.19, -0.88, 2.19], [3.18, -2.95, 4.28], [3.18, -7.16, 4.28], [6.16, -2.96, 4.26], [6.16, -7.14, 4.26], [9.14, -2.94, 4.24], [9.14, -7.16, 4.24], [12.12, -2.96, 4.24], [12.12, -7.16, 4.25], [0.2, -2.96, 4.28], [0.2, -7.17, 4.26], [3.18, -0.84, 6.34], [3.18, -5.05, 6.33], [6.17, -0.84, 6.31], [6.16, -5.04, 6.32], [9.14, -0.85, 6.3], [9.15, -5.05, 6.3], [12.12, -0.85, 6.32], [12.12, -5.06, 6.3], [0.21, -0.85, 6.33], [0.2, -5.06, 6.33], [3.2, -7.15, 8.43], [3.19, -2.96, 8.45], [6.16, -7.15, 8.4], [6.16, -2.92, 8.39], [9.15, -7.15, 8.39], [9.15, -2.96, 8.42], [12.11, -7.18, 8.4], [12.11, -2.96, 8.4], [0.23, -7.18, 8.44], [0.21, -2.94, 8.43], [3.16, -5.15, 10.4], [3.18, -0.86, 10.39], [6.24, -5.07, 10.34], [6.14, -0.85, 10.36], [9.14, -5.12, 10.41], [9.16, -0.79, 10.4], [12.11, -5.0, 10.45], [12.1, -0.95, 10.34], [15.02, -5.04, 10.35], [15.1, -0.97, 10.5], [13.54, -7.2, 10.68], [7.58, -4.97, 12.59]], "top_of_the_easiest_route_A": [[4.72, -5.04, 0.03], [5.04, -0.74, 22.9], [8.15, -4.8, 23.32], [8.23, -0.65, 23.36], [11.28, -4.9, 23.24], [10.59, -0.75, 0.02], [14.21, -4.83, 23.27], [14.55, -0.77, 22.61], [2.4, -5.01, 22.83], [1.74, -0.86, 0.12], [14.71, -5.63, 20.79], [9.77, -5.46, 20.76], [4.69, -5.9, 20.79], [12.27, -1.31, 20.73], [7.25, -1.42, 20.7], [2.27, -1.64, 20.82], [13.47, -5.75, 21.83], [8.57, -5.67, 21.83], [3.28, -5.98, 21.59], [11.27, -1.56, 21.98], [5.92, -1.59, 21.62], [0.87, -1.76, 21.62], [10.96, -4.73, 21.54], [5.82, -5.61, 21.92], [0.83, -4.96, 21.92], [8.46, -0.96, 21.65], [3.32, -1.21, 22.04], [13.46, -0.4, 21.31], [3.17, -7.26, 0.22], [3.1, -3.17, 0.22], [6.03, -7.34, 0.19], [6.08, -2.98, 0.19], [9.06, -7.19, 0.19], [9.14, -3.03, 0.22], [12.22, -7.29, 0.12], [12.11, -3.0, 0.2], [0.2, -7.35, 0.22], [0.26, -3.02, 0.2], [4.66, -2.95, 2.17], [4.67, -7.18, 2.17], [7.64, -2.94, 2.13], [7.62, -7.16, 2.13], [10.63, -2.96, 2.15], [10.64, -7.16, 2.08], [13.59, -2.96, 2.11], [13.6, -7.19, 2.14], [1.69, -2.98, 2.19], [1.69, -7.17, 2.17], [4.69, -0.85, 4.24], [4.67, -5.06, 4.22], [7.65, -0.84, 4.21], [7.66, -5.05, 4.23], [10.63, -0.84, 4.2], [10.62, -5.06, 4.19], [13.58, -0.86, 4.2], [13.61, -5.07, 4.17], [1.7, -0.86, 4.19], [1.69, -5.07, 4.21], [4.68, -7.14, 6.38], [4.67, -2.96, 6.38], [7.66, -7.15, 6.39], [7.66, -2.94, 6.4], [10.61, -7.17, 6.36], [10.62, -2.95, 6.37], [13.6, -7.17, 6.35], [13.59, -2.96, 6.36], [1.7, -7.16, 6.35], [1.69, -2.96, 6.37], [4.65, -5.04, 8.48], [4.75, -0.83, 8.34], [7.63, -5.05, 8.45], [7.68, -0.82, 8.52], [10.62, -5.06, 8.43], [10.58, -0.85, 8.45], [13.59, -5.08, 8.35], [13.62, -0.84, 8.39], [1.68, -5.06, 8.41], [1.61, -0.85, 8.32], [4.63, -2.93, 10.81], [4.61, -7.14, 10.69], [7.6, -2.87, 10.68], [7.69, -7.15, 10.9], [10.64, -2.92, 10.87], [10.83, -7.22, 10.7], [13.58, -3.03, 10.84], [13.22, -0.92, 12.59], [1.6, -3.14, 10.96], [1.46, -7.22, 10.97], [12.36, -5.04, 13.55], [7.8, -3.77, 12.21], [2.27, -4.26, 12.28], [9.38, -0.81, 12.77], [5.08, -8.12, 12.13], [14.41, -0.32, 13.64], [10.81, -7.02, 12.54], [7.32, -6.96, 12.64], [1.32, -6.93, 12.69], [10.31, -3.34, 12.68], [4.26, -2.64, 12.57], [13.53, -2.77, 12.71], [10.37, -8.27, 13.52], [6.15, -7.83, 13.33], [0.81, -7.84, 13.89], [8.84, -3.61, 13.42], [3.34, -3.71, 13.38], [13.3, -3.82, 13.95], [14.68, -4.43, 14.51], [9.45, -5.09, 13.99], [4.3, -4.86, 13.96], [11.82, -0.66, 13.97], [6.74, -0.78, 13.94], [2.07, -0.45, 14.31], [9.94, -7.5, 14.89], [5.35, -7.15, 14.57], [15.39, -6.96, 15.2], [8.13, -2.91, 14.68], [2.57, -3.02, 14.64], [12.61, -2.91, 15.11], [14.78, -5.56, 15.67], [9.55, -6.02, 15.38], [4.63, -5.85, 15.2], [12.1, -1.43, 15.46], [7.19, -1.66, 15.2], [2.2, -1.66, 15.42], [13.3, -5.8, 16.27], [8.1, -6.01, 16.04], [3.25, -6.15, 15.99], [10.67, -1.5, 16.15], [5.84, -2.1, 16.0], [0.77, -1.75, 16.14], [10.68, -5.38, 16.33], [5.64, -5.17, 16.26], [0.91, -5.04, 16.8], [8.11, -0.88, 16.28], [3.35, -1.3, 16.47], [13.21, -0.73, 16.39], [12.04, -5.48, 17.22], [7.01, -5.42, 17.07], [2.38, -5.55, 17.21], [9.46, -1.08, 17.14], [4.83, -1.46, 17.09], [14.56, -1.19, 17.17], [12.3, -4.1, 18.01], [7.51, -4.01, 17.66], [3.08, -4.22, 17.79], [9.76, -8.1, 17.87], [5.29, 0.02, 17.57], [15.13, 0.09, 17.98], [11.92, -6.68, 18.29], [6.84, -6.45, 18.3], [2.28, -6.68, 18.36], [9.34, -2.27, 18.22], [4.76, -2.37, 18.43], [14.29, -2.4, 18.19], [10.85, -7.67, 18.99], [6.04, -7.74, 18.84], [1.28, -7.73, 19.06], [8.44, -3.45, 18.85], [3.85, -3.55, 19.03], [13.43, -3.49, 19.0], [14.41, -4.66, 19.54], [9.36, -4.64, 19.42], [4.74, -4.66, 19.75], [11.6, -0.59, 19.45], [7.06, -0.37, 19.49], [2.18, -0.48, 19.71], [10.18, -6.95, 20.24], [4.98, -7.27, 19.98], [15.34, -6.99, 20.24], [7.54, -2.88, 20.05], [2.77, -2.99, 20.11], [12.76, -2.77, 20.26], [10.91, -5.18, 12.66], [3.19, -5.08, 2.18], [3.21, -0.86, 2.17], [6.18, -5.05, 2.16], [6.16, -0.84, 2.18], [9.13, -5.06, 2.15], [9.14, -0.83, 2.16], [12.12, -5.09, 2.11], [12.1, -0.83, 2.16], [0.2, -5.06, 2.12], [0.19, -0.89, 2.18], [3.19, -2.95, 4.27], [3.19, -7.16, 4.28], [6.17, -2.95, 4.27], [6.17, -7.14, 4.27], [9.14, -2.94, 4.26], [9.14, -7.16, 4.25], [12.11, -2.97, 4.23], [12.11, -7.15, 4.24], [0.19, -2.96, 4.26], [0.2, -7.18, 4.24], [3.18, -0.85, 6.31], [3.18, -5.04, 6.32], [6.19, -0.83, 6.32], [6.16, -5.04, 6.35], [9.13, -0.84, 6.34], [9.13, -5.05, 6.34], [12.1, -0.85, 6.3], [12.1, -5.06, 6.29], [0.19, -0.85, 6.28], [0.2, -5.07, 6.29], [3.2, -7.14, 8.37], [3.18, -2.94, 8.44], [6.18, -7.15, 8.46], [6.17, -2.93, 8.44], [9.14, -7.17, 8.46], [9.13, -2.93, 8.48], [12.11, -7.19, 8.38], [12.1, -2.96, 8.39], [0.21, -7.18, 8.4], [0.19, -2.97, 8.39], [3.07, -5.22, 10.42], [3.14, -0.81, 10.14], [6.13, -5.06, 10.41], [6.08, -0.91, 10.4], [9.15, -5.12, 10.42], [9.19, -0.83, 10.55], [12.1, -5.01, 10.36], [12.18, -0.98, 10.36], [14.99, -5.05, 10.31], [15.13, -0.99, 10.42], [13.59, -7.21, 10.67], [2.35, -1.26, 12.28]]}, "notes_on_the_results": {"doubts": ["For the Rh interstitial, at the interface: the host can rebuild around it into a structure that is 0.59 eV lower in r²SCAN, at the relaxations' settings. That was set aside, so its forms here are only metastable, and a route through rebuilt ones might have a lower top.", "For the Rh interstitial, at the interface: the final single point at its highest point along [1-10] is magnetic, which lowers it by 0.07 eV in r²SCAN, and it wasn't relaxed in that state."]}, "run_times": ["search for forms and paths on the learned potential PET-MAD, 3 runs (225 atoms): 112 to 14,814 s each on 16 vCPUs (AMD EPYC, AMD EPYC 9755).", "r²SCAN relaxations of forms, paths and saddles in the DFT code, 52 runs (225 atoms): 42 to 10,503 s each on 16 vCPUs (AMD EPYC, AMD EPYC 9755, Intel Xeon, Intel Xeon 6975P-C).", "search for forms and paths on the learned potential PET-MAD, 24 runs (129 to 225 atoms): 3 to 5,452 s each on 8 vCPUs (AMD EPYC, AMD EPYC 9755, Intel Xeon).", "r²SCAN relaxations of forms, paths and saddles in the DFT code, 2 runs (225 atoms): 1,858 to 9,790 s each on 32 vCPUs (AMD EPYC, Intel Xeon).", "r²SCAN relaxations of forms, paths and saddles in the DFT code, 14 runs (225 atoms): 10 to 232 s each on one H100.", "force constants on the learned potential PET-MAD, from which DFT's optimiser starts, 7 runs (225 atoms): 60 to 94 s each on 8 vCPUs (AMD EPYC, AMD EPYC 9755).", "r²SCAN single point, with a search for lower electronic states, in the DFT code, 20 runs (225 atoms): 503 to 2,067 s each on 32 vCPUs (AMD EPYC 9755, Intel Xeon).", "r²SCAN single point, with a search for lower electronic states, in the DFT code, 9 runs (129 to 433 atoms): 29 to 135 s each on one H100.", "PBEsol stresses of the perfect crystal, for its lattice, in the DFT code (2 atoms): 10 s on 16 vCPUs (AMD EPYC).", "PBEsol single point, with a search for lower electronic states, in the DFT code, 4 runs (225 atoms): 29 to 51 s each on one H100.", "RPBE stresses of the perfect crystal, for its lattice, in the DFT code (2 atoms): 8 s on 16 vCPUs (AMD EPYC).", "RPBE single point, with a search for lower electronic states, in the DFT code, 5 runs (224 to 225 atoms): 31 to 54 s each on one H100.", "PBEsol single point, with a search for lower electronic states, in the DFT code, 2 runs (128 to 224 atoms): 127 to 582 s each on 16 vCPUs (AMD EPYC).", "RPBE single point, with a search for lower electronic states, in the DFT code, in which at least one calculation stopped for want of memory (224 atoms): 576 s on 16 vCPUs (AMD EPYC).", "r²SCAN relaxations of forms, paths and saddles in the DFT code, 5 runs (129 atoms): 70 to 861 s each on 8 vCPUs (AMD EPYC, Intel Xeon).", "r²SCAN single point, with a search for lower electronic states, in the DFT code, 3 runs (128 to 129 atoms): 32 to 38 s each on one H200.", "PBEsol single point, with a search for lower electronic states, in the DFT code, 2 runs (129 atoms): 20 to 21 s each on one H200.", "RPBE single point, with a search for lower electronic states, in the DFT code, 2 runs (129 atoms): 21 to 27 s each on one H200.", "RPBE single point, with a search for lower electronic states, in the DFT code (128 atoms): 123 s on 16 vCPUs (AMD EPYC).", "r²SCAN relaxation (129 atoms): 171 s on 8 vCPUs (Intel Xeon).", "r²SCAN single point, with a search for lower electronic states, in the DFT code (128 atoms): 207 s on 16 vCPUs (AMD EPYC).", "r²SCAN relaxation (433 atoms): 20 s on one H100."]}